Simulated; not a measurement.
{"series": "Ordered monolayers: R = octyl; bare β-Mo₂N(001), with an N-rich top layer; 5.54 molecules per nm²", "what_changes": "the head", "about": "These values are gathered from the members' own records, and the series may have further members that aren't given here. A pair of members is compared in the methods that have both. The methods disagree on it if two put it in opposite orders, each by more than any stated margin, and it's otherwise too close to tell if one is within that margin. Signs are counted likewise. A percentage is null where the mean size is within the margin. Agreement between methods doesn't show that they're right.", "quantities": [{"quantity": "the energy of the equation, per molecule, in eV", "methods_and_checks": ["Plane-wave PAW DFT in VASP 6.6.1, at 0 K with no vibrations. rev-vdW-DF2 relaxed the structures, and r²SCAN+rVV10, optB88-vdW and BEEF-vdW are single points on those. These calculations missed our marks against measured monolayers, as their changes of work function are off by 69 to 87%, mostly too negative, and their energies are unchecked. A second, harder search of 55 random layers found a packing over 0.1 eV lower for 3 of them, by up to 0.3 eV (16%). It moved their changes of work function, which depend strongly on the packing, by about 0.14 eV (12%) on average, and by up to 1.6 eV."], "members": [{"member": "R–COOH → RCOO* + ½ H₂", "rev-vdW-DF2": -2.7, "r²SCAN+rVV10": -2.93, "optB88-vdW": -3.09, "BEEF-vdW": -2.14}, {"member": "R–NH₂ → RNH₂*", "rev-vdW-DF2": -1.59, "r²SCAN+rVV10": -1.73, "optB88-vdW": -1.87, "BEEF-vdW": -1.0}, {"member": "R–SH → RS* + ½ H₂", "rev-vdW-DF2": -2.16, "r²SCAN+rVV10": -2.27, "optB88-vdW": -2.44, "BEEF-vdW": -1.57}], "agreement": {"margin": 0.1, "all methods": {"on_each_member's_sign": {"agree": 3, "disagree": 0}, "on_each_pair's_order": {"agree": 3, "disagree": 0}}, "r²SCAN+rVV10 against rev-vdW-DF2": {"on_each_member's_sign": {"agree": 3, "disagree": 0}, "on_each_pair's_order": {"agree": 3, "disagree": 0}, "mean_difference": -0.16, "mean_absolute_difference_as_percent_of_the_mean_size": 7.4, "mean_absolute_difference_in_changes_between_members_as_percent_of_their_mean_size": 10.8}, "optB88-vdW against rev-vdW-DF2": {"on_each_member's_sign": {"agree": 3, "disagree": 0}, "on_each_pair's_order": {"agree": 3, "disagree": 0}, "mean_difference": -0.317, "mean_absolute_difference_as_percent_of_the_mean_size": 14.7, "mean_absolute_difference_in_changes_between_members_as_percent_of_their_mean_size": 9.9}, "BEEF-vdW against rev-vdW-DF2": {"on_each_member's_sign": {"agree": 3, "disagree": 0}, "on_each_pair's_order": {"agree": 3, "disagree": 0}, "mean_difference": 0.58, "mean_absolute_difference_as_percent_of_the_mean_size": 27.0, "mean_absolute_difference_in_changes_between_members_as_percent_of_their_mean_size": 2.7}}}, {"quantity": "the change of work function, in eV"}]}